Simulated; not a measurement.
{"property": "cleavage with guests", "host": "NiAl", "host_structure": "B2", "plane": "(1 1 0)", "guest": "Sn on Al sites", "coverage": "2.16 per nm², which is 1 in 4 of the plane's own cells", "series": ["The cleavage of B2 NiAl on (1 1 0), with guests on Al sites, 1 in 4 cells", "The cleavage of B2 NiAl on (1 1 0), with Sn on Al sites"], "definition": "The guests lie in an ordered sheet at the cut. The work of separation is the energy to part the crystal at a cut, per unit area, and so is the sum of the two new faces' energies. The rigid one moves the two sides apart with no atom relaxed, and the traction is its slope with the opening. The relaxed work's change for each guest is the guest's energy on the new face less that in the crystal, which is the segregation energy in Rice and Wang's theory of embrittlement. A negative one weakens the crystal. The number of guests is fixed, as in a fast fracture, and every cell is neutral. The relaxed work takes them from their lowest form in the crystal to their lowest on a face, and the rigid one parts the crystal as it has relaxed around them. The rigid values are those of one cut. The cut one layer further along, or one that leaves the guests on the other half, can be weaker. Other defects of the same atoms in the crystal, such as an interstitial guest beside a vacancy, weren't searched, and may be lower. The z axis is the plane's normal, so a slab's upper face is (1 1 0).", "method": "r²SCAN in VASP 6.6.1 (a patched build), on 56 sites that are 14.2 Å thick, in a cell of 7.01 × 7.01 Å at 71°, with about 12.5 Å of vacuum once they're apart. The learned potential PET-MAD ranked the plane's cuts, of which r²SCAN's lowest was taken, and searched the clean faces for a reconstruction in this cell. It then relaxed the guest from the faces' outermost Al sites, and from each sort of Al site in the crystal, in 22 relaxations. r²SCAN relaxed the lowest forms, and every value and structure here is DFT's. In the crystal the plane's lattice and the cell's lean were held, and its height relaxed on the coarser mesh, so the traction at no opening isn't quite zero. The guest was given no moment of its own in its relaxations. In the guest's relaxations, the host's own atoms were given moments only on a face whose clean form has some. Proposed forms in which a layer peels off were left out, since in a metastable crystal they begin another phase. So were clean faces on which the search's heat or hard shakes had put an atom on another element's site, or sunk one metal below another, which takes diffusion. The slab's middle, with 8 of its atoms, was held as in the crystal. The rest was relaxed on 15 k-points, and the energy is on 36 k-points, with Methfessel–Paxton smearing of 0.2 eV and, where its faces differ, a dipole correction. A relaxation had that only if the slab has a gap and its two vacuum levels differ by over 1 eV. The closed cell has the same points in the plane, and its cut was opened by lengthening its third vector, with fewer points along that as it opens, which can move the curve's tail by up to 3% of the work. All values are from plane waves to 600 eV and the PAW datasets Ni_sv_GW, Al and Sn_d_GW. Stresses were corrected for the basis's Pulay stress. Moments, parallel on each face, were tried on any d elements among the atoms that lose bonds. A magnetic state is given if it's over 4 meV lower, so where moments are just setting in, a traction can be too high by a few per cent of the peak. PBEsol, RPBE and r²SCAN+rVV10 repeated the key energies, and the traction at r²SCAN's peak, as single points on its structures, strained to their own lattices, but for r²SCAN+rVV10, which is on r²SCAN's. The other functionals had the starting moments of r²SCAN's magnetic states, and tried no others. Bader's charges are from critic2. Neighbours are listed out to 3.02 Å, or to 1.22 times the nearest one's distance if that is more, and gaps are those on the k-mesh. There is no spin–orbit coupling, zero-point motion or temperature.", "known_errors": "Values of this sort haven't been checked against measurements. In a few tests, a finer k-mesh, a thicker slab or single points in a second code, our DFT code, moved a guest's change in the relaxed work by about 0.01 eV, or under 1% of its cell's work. A harder search of 9 random cases moved none by over 0.01 eV. Those forms are included, but a face, or a guest on a site, may have a lower one too. The changes in the rigid work and the traction depend far more on the guest's form, and on how it lies to the cut: with N in AlN, two equally low forms give the first as 0.0 and −1.0 eV. ", "change_in_the_relaxed_work_eV_per_guest": {"r2SCAN": -1.7, "PBEsol": -1.54, "RPBE": -1.6, "r2SCAN+rVV10": -1.64}, "agreement_on_that_change": "The methods agree on the sign. They span 0.16 eV, or 10% of their mean size.", "change_in_the_relaxed_work_percent": {"r2SCAN": -16.6, "PBEsol": -14.7, "RPBE": -18.6, "r2SCAN+rVV10": -14.1}, "change_in_the_rigid_work_eV_per_guest": {"r2SCAN": -1.35, "PBEsol": -1.22, "RPBE": -1.23, "r2SCAN+rVV10": -1.3}, "change_in_the_peak_traction_percent": {"r2SCAN": -10.7, "PBEsol": -9.4, "RPBE": -10.4, "r2SCAN+rVV10": -9.8}, "agreement_on_the_traction's_change": "The methods agree on the sign. They span 1.3 percentage points, or 13% of their mean size.", "relaxed_work_of_separation_J_per_m2": {"with_guests": {"r2SCAN": 2.97, "PBEsol": 3.09, "RPBE": 2.34, "r2SCAN+rVV10": 3.46}, "clean": {"r2SCAN": 3.55, "PBEsol": 3.62, "RPBE": 2.88, "r2SCAN+rVV10": 4.03}}, "peak_traction_GPa": {"with_guests": {"r2SCAN": 25.0, "PBEsol": 24.5, "RPBE": 20.5, "r2SCAN+rVV10": 26.2}, "clean": {"r2SCAN": 28.0, "PBEsol": 27.0, "RPBE": 22.9, "r2SCAN+rVV10": 29.0}}, "cut": {"bonds_broken_in_the_cell": "16 Ni–Al of 2.48 Å, 8 Ni–Ni of 2.86 Å, 8 Al–Al of 2.86 Å", "outermost_atoms": "4 Ni + 4 Al on both faces", "gap_between_its_atomic_planes_ang": 2.02}, "perfect_crystal_r2SCAN": {"space_group": "Pm-3m (221)", "conventional_cell_to_which_the_indices_refer": {"a_ang": 2.86}, "atoms": [{"element": "Ni", "neighbours_ang": "8 Al at 2.477, 6 Ni at 2.860", "bader_charge_e": -1.86}, {"element": "Al", "neighbours_ang": "8 Ni at 2.477, 6 Al at 2.860", "bader_charge_e": 1.86}]}, "guest_in_the_crystal_r2SCAN": {"distance_from_the_cut's_middle_ang": 1.03, "neighbours_ang": "4 Ni at 2.547, 4 Ni at 2.571, 2 Al at 2.877, 4 Al at 2.916", "bader_charge_e": 0.08, "expansion_along_the_normal_ang": 0.08, "starts_on_the_coarser_mesh": [{"start": "one of the search's", "ended": "as the one given"}], "structure": {"cell_ang": [[5.721, -4.045, 0.0], [5.721, 4.045, 0.0], [0.0, -2.023, 14.24]], "atoms_ang": ["Ni 0.003 2.023 1.029", "Al -1.430 0.027 1.056", "Ni 0.001 4.042 3.062", "Al -1.430 2.020 3.066", "Ni 0.000 6.064 5.098", "Al -1.430 4.044 5.088", "Ni -0.002 8.093 7.120", "Al -1.430 6.069 7.118", "Ni 0.000 10.117 9.141", "Al -1.430 8.093 9.140", "Ni 0.033 12.138 11.109", "Al -1.430 10.086 11.150", "Ni 0.037 14.217 13.222", "Ni 2.827 2.021 1.097", "Al 1.429 -0.001 1.032", "Ni 2.860 4.042 3.065", "Al 1.422 2.020 3.076", "Ni 2.862 6.066 5.086", "Al 1.432 4.043 5.091", "Ni 2.860 8.095 7.108", "Al 1.432 6.070 7.115", "Ni 2.859 10.116 9.144", "Al 1.422 8.094 9.130", "Ni 2.858 12.136 11.177", "Al 1.429 10.114 11.174", "Ni 2.823 14.100 13.224", "Al 1.447 12.136 13.223", "Ni 5.754 2.021 1.097", "Al 4.291 -0.029 1.055", "Ni 5.721 4.042 3.065", "Al 4.291 2.020 3.077", "Ni 5.719 6.066 5.086", "Al 4.291 4.042 5.092", "Ni 5.721 8.095 7.108", "Al 4.291 6.071 7.114", "Ni 5.722 10.116 9.144", "Al 4.291 8.093 9.129", "Ni 5.724 12.136 11.177", "Al 4.291 10.142 11.151", "Ni 5.758 14.100 13.224", "Al 4.291 12.136 13.223", "Ni 8.578 2.023 1.029", "Al 7.153 -0.001 1.032", "Ni 8.580 4.042 3.062", "Al 7.159 2.020 3.076", "Ni 8.581 6.064 5.098", "Al 7.149 4.043 5.091", "Ni 8.583 8.093 7.120", "Al 7.149 6.070 7.115", "Ni 8.581 10.117 9.141", "Al 7.159 8.094 9.130", "Ni 8.548 12.138 11.109", "Al 7.153 10.114 11.174", "Ni 8.544 14.217 13.222", "Al 7.134 12.136 13.223", "Sn -1.430 12.136 13.223"]}}, "guest_on_a_face_r2SCAN": {"face": "upper", "height_over_the_host's_outermost_atom_ang": 0.47, "neighbours_ang": "4 Ni at 2.578, 2 Ni at 2.916, 2 Al at 2.931", "bader_charge_e": 0.17, "work_function_eV": {"upper_face": 4.64, "lower_face": 4.85}, "starts_on_the_coarser_mesh": [{"start": "one of the search's", "ended": "as the one given"}], "structure": {"cell_ang": [[5.721, -4.045, 0.0], [5.721, 4.045, 0.0], [0.0, 0.0, 24.6]], "atoms_ang": ["Ni -0.001 2.024 6.356", "Al -1.430 0.001 6.171", "Ni -0.001 4.046 8.294", "Al -1.430 2.023 8.260", "Ni 0.000 6.067 10.274", "Al -1.430 4.046 10.300", "Ni 0.000 8.091 12.318", "Al -1.430 6.069 12.318", "Ni 0.000 10.114 14.355", "Al -1.430 8.091 14.336", "Ni -0.015 12.137 16.352", "Al -1.430 10.117 16.373", "Ni 0.015 14.182 18.290", "Ni 2.861 2.023 6.356", "Al 1.429 0.001 6.176", "Ni 2.862 4.046 8.297", "Al 1.430 2.023 8.260", "Ni 2.861 6.070 10.274", "Al 1.430 4.046 10.300", "Ni 2.860 8.091 12.318", "Al 1.430 6.069 12.318", "Ni 2.860 10.114 14.355", "Al 1.436 8.091 14.345", "Ni 2.869 12.137 16.348", "Al 1.430 10.114 16.371", "Ni 2.845 14.136 18.290", "Al 1.463 12.137 18.434", "Ni 5.720 2.023 6.356", "Al 4.291 0.001 6.171", "Ni 5.719 4.046 8.297", "Al 4.291 2.024 8.260", "Ni 5.720 6.070 10.274", "Al 4.291 4.046 10.302", "Ni 5.721 8.091 12.318", "Al 4.291 6.069 12.318", "Ni 5.721 10.114 14.355", "Al 4.291 8.091 14.337", "Ni 5.712 12.137 16.348", "Al 4.291 10.111 16.373", "Ni 5.736 14.136 18.290", "Al 4.291 12.137 18.431", "Ni 8.582 2.024 6.356", "Al 7.152 0.001 6.176", "Ni 8.582 4.046 8.294", "Al 7.151 2.023 8.260", "Ni 8.581 6.067 10.274", "Al 7.151 4.046 10.300", "Ni 8.581 8.091 12.318", "Al 7.151 6.069 12.318", "Ni 8.581 10.114 14.355", "Al 7.145 8.091 14.345", "Ni 8.596 12.137 16.352", "Al 7.151 10.114 16.371", "Ni 8.566 14.182 18.290", "Al 7.118 12.137 18.434", "Sn -1.430 12.137 18.901"]}}, "clean_slab_r2SCAN": {"work_function_eV": 4.87, "largest_move_from_the_crystal's_sites_ang": 0.11}, "rigid_opening_with_guests_r2SCAN": {"columns": ["opening_ang", "energy_J_per_m2", "traction_GPa"], "rows": ["0 | 0.0 | -0.19", "0.25 | 0.292 | 20.0", "0.45 | 0.752 | 24.9", "0.51 | 0.903 | 25.0", "0.65 | 1.254 | 24.3", "0.9 | 1.823 | 20.8", "1.4 | 2.615 | 11.0", "2.2 | 3.063 | 3.1", "apart | 3.279 | –"]}, "rigid_opening_clean_r2SCAN": {"columns": ["opening_ang", "energy_J_per_m2", "traction_GPa"], "rows": ["0 | 0.0 | 0.17", "0.25 | 0.322 | 21.9", "0.45 | 0.831 | 27.7", "0.52 | 1.025 | 28.0", "0.65 | 1.386 | 27.3", "0.9 | 2.027 | 23.4", "1.4 | 2.935 | 13.7", "2.2 | 3.5 | 3.41", "apart | 3.744 | –"]}, "run_times": ["r²SCAN relaxation of the crystal, in VASP (2 atoms): 230 s on 16 vCPUs (AMD EPYC).", "a search of cuts and their faces on the learned potential PET-MAD (14 atoms): 77 s on 16 vCPUs (AMD EPYC).", "r²SCAN relaxation of a slab, in VASP (14 atoms): 1,736 s on 16 vCPUs (AMD EPYC).", "r²SCAN trial of moments, in VASP (14 atoms): 523 s on 16 vCPUs (AMD EPYC).", "r²SCAN relaxation of a slab, from a shake, in VASP (14 atoms): 1,610 s on 16 vCPUs (AMD EPYC).", "a search of faces in a wider cell on the learned potential PET-MAD (56 atoms): 253 s on 16 vCPUs (Intel Xeon).", "r²SCAN relaxation of a slab, in VASP, 3 runs (56 atoms): 1,291 to 3,834 s each on 32 vCPUs (AMD EPYC).", "r²SCAN trial of moments, in VASP (56 atoms): 5,514 s on 32 vCPUs (Intel Xeon).", "r²SCAN relaxation of a slab, from a shake, in VASP (56 atoms): 6,139 s on 32 vCPUs (AMD EPYC).", "a search of a guest's sites on the learned potential PET-MAD (56 atoms): 100 s on 16 vCPUs (Intel Xeon).", "r²SCAN single point of the closed cell, in VASP, 3 runs (56 atoms): 1,421 to 3,457 s each on 32 vCPUs (AMD EPYC, Intel Xeon).", "r²SCAN single point of a slab, in VASP, 4 runs (56 atoms): 3,327 to 8,231 s each on 32 vCPUs (AMD EPYC).", "r²SCAN single point of a partly opened cut, in VASP, 14 runs (56 atoms): 1,974 to 10,158 s each on 32 vCPUs (AMD EPYC, Intel Xeon).", "PBEsol relaxation of the crystal, in VASP (2 atoms): 21 s on 16 vCPUs (AMD EPYC).", "PBEsol single point of the closed cell, in VASP, 2 runs (56 atoms): 2,167 to 3,093 s each on 32 vCPUs (AMD EPYC, Intel Xeon).", "PBEsol single point of a slab, in VASP, 4 runs (56 atoms): 1,531 to 3,431 s each on 32 vCPUs (AMD EPYC, Intel Xeon).", "PBEsol single point of a partly opened cut, in VASP, 2 runs (56 atoms): 1,893 to 1,914 s each on 32 vCPUs (AMD EPYC, Intel Xeon).", "RPBE relaxation of the crystal, in VASP (2 atoms): 35 s on 16 vCPUs (AMD EPYC).", "RPBE single point of the closed cell, in VASP, 2 runs (56 atoms): 1,835 to 2,291 s each on 32 vCPUs (AMD EPYC, Intel Xeon).", "RPBE single point of a slab, in VASP, 4 runs (56 atoms): 1,834 to 4,226 s each on 32 vCPUs (AMD EPYC, Intel Xeon).", "RPBE single point of a partly opened cut, in VASP, 2 runs (56 atoms): 2,014 to 2,249 s each on 32 vCPUs (AMD EPYC).", "r²SCAN+rVV10 single point of the closed cell, in VASP, 2 runs (56 atoms): 1,613 to 2,826 s each on 32 vCPUs (AMD EPYC).", "r²SCAN+rVV10 single point of a slab, in VASP, 4 runs (56 atoms): 2,456 to 3,966 s each on 32 vCPUs (AMD EPYC).", "r²SCAN+rVV10 single point of a partly opened cut, in VASP, 2 runs (56 atoms): 2,231 to 2,795 s each on 32 vCPUs (AMD EPYC, Intel Xeon).", "r²SCAN relaxation of the crystal with its guest, in VASP (56 atoms): 3,131 s on 32 vCPUs (Intel Xeon)."]}